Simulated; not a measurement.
{"material": "P6/mmm TaB₂(0001) on Fm-3m K₂Se(111)", "family": "metals on semiconductors and insulators", "design": {"substrate": "K2Se", "film": "TaB2", "fit": 1}, "method": "One abrupt interface between two stoichiometric slabs in vacuum, at 0 K, with the film strained to the substrate. Indices are on the axes of each space group's standard setting. Each crystal was relaxed beforehand in r²SCAN+rVV10 in VASP. The learned potential PET-MAD ranked its faces and endings, and with D3 chose the arrangement, and but for magnetic metals and some other magnets set the film's thinning and inner displacements and each slab's far face, which DFT holds as they are. r²SCAN+rVV10 in our DFT code (PAW, 480 eV, dipole correction) relaxed up to 6 Å on each side of the interface, and the same atoms of each slab alone, for up to three pairs of endings. The values are those of the pair with the highest work of separation less the cost of its two cuts, which is the potential's less what the bare slabs gain in DFT. Band edges are those of the unstrained bulk crystals in HSE06, plus any spin–orbit shift from r²SCAN in VASP, lined up by the atoms' potentials in each slab's middle, and followed to the interface along any field there.", "check_against_measurements": {"summary": "The barriers were compared with published measurements on 249 pairs, whatever face was measured and with a pair's two barriers related by its measured gap, and were 0.45 eV off for electrons and 0.53 for holes (root mean square), with the largest misses on wide gaps. Their differences between two substrates under one metal beat predicting none, though for electrons only narrowly without the gaps of over 5 eV, but those between two metals on one substrate didn't: they were 0.44 eV off against 0.38, though 70% of those measured at 0.2 eV or more had the right sign. The works were compared with those of 62 pairs, mostly from liquid drops on ceramics or glass and then raised by 28% (the median by which the solid metals' calculated surface energies exceed their liquids' measured surface tensions), and were 0.76 J/m² too high on average, most of all on nitrides, SiC and diamond, and their differences were worse than predicting none (1.04 against 0.54 J/m²). The dipole is unchecked. Where two metals' barriers were calculated to differ by 0.65 eV or more, the measured difference was typically a third of that, so a ranking of metals is the calculation's, and may not hold in real contacts. The 25 electron barriers that were calculated at 0.6 eV or less, with 1.5 eV or more for holes, were 0.5 eV too low on average. About a fifth of the library was added after this comparison: most of its magnets, ordered alloys and semimetals, every crystal of over 24 atoms, and those with Pr, Nd or a noble gas. Eleven electron barriers with those metals, seven of them Cr's, were then 0.77 eV off, or 0.43 without Cr on BN, which was 2.2 eV too low. Three more were stopped unfinished.", "properties": {"electron barrier": {"bar": "missed, with an error in a change of substrate of 0.63 eV, against a bar of 0.40 and 1.31 for predicting no change", "least_change_taken_as_resolved": "0.65 eV"}, "hole barrier": {"bar": "missed, with an error in a change of substrate of 0.80 eV, against a bar of 0.40 and 1.71 for predicting no change", "least_change_taken_as_resolved": "0.8 eV"}}, "failed": {"a barrier's change between two metals on one substrate": "an error of 0.44 eV, against a bar of 0.40 and 0.38 for predicting no change", "work of separation": "an error in a change of 1.04 J/m², against a bar of 0.45 and 0.54 for predicting no change"}}, "known_limit": "Against measurements of liquid metals on crystals with a gap, this method's works of separation did worse than predicting no change. They are those of ideal, clean faces, and can be many times the measured ones, above all on diamond, SiC and nitrides. Our DFT code often warns that a k-mesh, which is shifted off Γ, lacks the crystal's symmetry. For 107 bulk crystals with that warning, the HSE06 gaps were within 0.1 eV of VASP's. Its effect on the slabs is untested.", "warnings": ["Nothing tests how far the two crystals would react in time, or whether this interface could be grown. Other faces, endings or oxygen contents can give very different values."], "substrate": {"formula": "K2Se", "space_group": "Fm-3m", "lattice_lengths_A": [7.636, 7.636, 7.636], "face": "(111)", "cells_in_the_ending": 1, "outer_planes_before_relaxing": "K, Se at 1.1 Å, K at 2.2 Å", "on_the_relaxed_bare_face": "each element's outermost atom lies at a depth of 0.0 Å for K and 1.1 Å for Se", "hse06_gap_eV": 2.96, "r2scan_rvv10_gap_without_spin_orbit_coupling_eV": 2.48, "spin_orbit_coupling_included": true, "bare_ionisation_energy_eV": 3.81, "bare_electron_affinity_eV": 0.85}, "film": {"formula": "TaB2", "space_group": "P6/mmm", "lattice_lengths_A": [3.082, 3.082, 3.31], "face": "(0001)", "cells_in_the_ending": 1, "outer_planes_before_relaxing": "B₂, Ta at 1.7 Å", "on_the_relaxed_bare_face": "each element's outermost atom lies at a depth of 0.0 Å for B and 1.6 Å for Ta", "note": "The lattice lengths are the unstrained crystal's, and the bare levels the strained film's.", "bare_work_function_eV": 6.3}, "fit": "3 cells of TaB₂(0001) on 1 of K₂Se(111), with [01-10] along [10-1], in 25.2 Å² and 51 atoms; the film is strained by +1.1% and +1.1% in the plane and −0.7% along its normal", "values": {"electron_barrier_eV": 2.52, "hole_barrier_eV": 0.44, "work_of_separation_J_per_m2": 0.57, "shortest_distance_across_A": 3.24, "interface_dipole_eV": 2.92}, "standard_errors": {"work_of_separation_J_per_m2": 0.01, "electron_barrier_eV": 1.17, "hole_barrier_eV": 1.17, "interface_dipole_eV": 0.48, "shortest_distance_across_A": 0.24}, "definitions": {"electron_barrier_eV": "The substrate's conduction edge less the Fermi level.", "hole_barrier_eV": "The Fermi level less the substrate's valence edge.", "work_of_separation_J_per_m2": "The energy to part the interface into two relaxed slabs, with the film still strained.", "shortest_distance_across_A": "The shortest distance between an atom of the substrate and one of the film.", "interface_dipole_eV": "How far joining raises the film's levels against the substrate's, from where a common vacuum level puts them.", "standard_errors": "Rough allowances for tied endings, a field in a slab, charge in r²SCAN's bands or a semimetal's gap on the k-mesh. They aren't statistical, and leave out the method's own error."}, "search": ["the learned potential PET-MAD, with D3's dispersion, relaxed 32 placings of 2 pairs of endings, and has a work of separation of 0.61 J/m² for this one", "K₂Se ends, before relaxing and in one cell of its face, in K, Se at 1.1 Å, K at 2.2 Å", "TaB₂ ends, before relaxing and in one cell of its face, in B₂, Ta at 1.7 Å"], "other_endings": ["in the same DFT with TaB₂ ending in Ta, B₂ at 1.7 Å, which ranks 0.05 J/m² behind: electron barrier 0.17 eV, hole barrier 2.79 eV, dipole +3.88 eV and work of separation 0.55 J/m², with a bare work function of 4.91 eV for TaB₂ and Ta–Se nearest across (its joined cell's furthest atom, of K, moved 1.74 Å; less sure, for charge in r²SCAN's own bands and a rearranged joined cell)", "another pair of endings ties with the first, in this ranking or in the potential's alone, so its values could have come first"], "bonding": "shortest distance across 3.24 Å (B–K, the film's atom first); contacts within 1.17 times their covalent radii and 0.7 Å of both atoms' shortest: B–K 23.8 per nm² at 3.24–3.26 Å", "structure": {"cell_A": [[5.4, 0.0, 0.0], [-2.7, 4.676, 0.0], [0.0, 0.0, 48.0]], "symbols": "K Se K K Se K K Se K K Se K K Se K Ta B B Ta B B Ta B B Ta B B Ta B B Ta B B Ta B B Ta B B Ta B B Ta B B Ta B B Ta B B", "substrate_atoms": 15, "positions_from_the_learned_potential_A": [[2.7, 1.56, 7.01], [0.0, 3.12, 8.08], [0.01, 0.01, 9.21], [-0.0, 3.12, 11.4], [-0.0, 0.0, 12.5], [2.7, 1.56, 13.61], [-0.0, 0.0, 15.81], [2.7, 1.56, 16.91], [-0.0, 3.12, 18.02], [2.7, 1.56, 20.22], [0.0, 3.12, 21.32], [2.7, 4.67, 22.5], [0.01, 3.13, 24.76], [0.0, 0.01, 25.69], [2.71, 1.58, 26.95], [0.03, 0.02, 40.99], [1.83, 3.14, 39.45], [3.63, 0.02, 39.45], [0.03, 0.02, 37.78], [1.83, 3.14, 36.14], [3.63, 0.02, 36.14], [0.03, 0.02, 34.5], [1.83, 3.14, 32.87], [3.63, 0.02, 32.87], [0.03, 0.02, 31.24], [1.83, 3.14, 29.63], [3.63, 0.02, 29.63], [2.73, 1.58, 40.99], [1.83, 0.02, 39.45], [0.93, 1.58, 39.45], [2.73, 1.58, 37.78], [1.83, 0.02, 36.14], [0.93, 1.58, 36.14], [2.73, 1.58, 34.5], [1.83, 0.02, 32.87], [0.93, 1.58, 32.87], [2.73, 1.58, 31.26], [1.83, 0.02, 29.63], [0.93, 1.58, 29.63], [0.03, 3.14, 40.99], [-0.87, 1.58, 39.45], [-1.77, 3.14, 39.45], [0.03, 3.14, 37.78], [-0.87, 1.58, 36.14], [-1.77, 3.14, 36.14], [0.03, 3.14, 34.5], [-0.87, 1.58, 32.87], [-1.77, 3.14, 32.87], [0.03, 3.14, 31.25], [-0.87, 1.58, 29.63], [-1.77, 3.14, 29.63]], "relaxed_positions_A": [[2.7, 1.56, 7.01], [0.0, 3.12, 8.08], [0.01, 0.01, 9.21], [0.0, 3.12, 11.4], [0.0, 0.0, 12.5], [2.7, 1.56, 13.61], [0.0, 0.0, 15.81], [2.7, 1.56, 16.91], [0.0, 3.12, 18.02], [2.7, 1.56, 20.22], [0.0, 3.12, 21.32], [2.7, 4.68, 22.4], [0.01, 3.13, 24.68], [0.01, 0.01, 25.63], [2.72, 1.57, 26.93], [0.03, 0.02, 41.01], [1.83, 3.14, 39.47], [3.63, 0.02, 39.47], [0.03, 0.02, 37.8], [1.83, 3.14, 36.16], [3.63, 0.02, 36.16], [0.03, 0.02, 34.51], [1.83, 3.14, 32.88], [3.63, 0.02, 32.88], [0.03, 0.02, 31.27], [1.83, 3.14, 29.64], [3.63, 0.02, 29.64], [2.73, 1.58, 41.01], [1.83, 0.02, 39.47], [0.93, 1.58, 39.47], [2.73, 1.58, 37.8], [1.83, 0.02, 36.16], [0.93, 1.58, 36.16], [2.73, 1.58, 34.51], [1.83, 0.02, 32.88], [0.93, 1.58, 32.88], [2.73, 1.58, 31.29], [1.83, 0.02, 29.64], [0.93, 1.58, 29.64], [0.03, 3.14, 41.01], [-0.87, 1.58, 39.47], [-1.77, 3.14, 39.47], [0.03, 3.14, 37.8], [-0.87, 1.58, 36.16], [-1.77, 3.14, 36.16], [0.03, 3.14, 34.51], [-0.87, 1.58, 32.88], [-1.77, 3.14, 32.88], [0.03, 3.14, 31.29], [-0.87, 1.58, 29.64], [-1.77, 3.14, 29.64]], "largest_force_eV_per_A": 0.018}, "run_times": ["structure search with the learned potential PET-MAD and D3 (51 atoms): 116 s on 16 vCPUs (AMD EPYC).", "r²SCAN+rVV10 potentials and edges of a bulk crystal in our DFT code (3 atoms): 5 s on 16 vCPUs (AMD EPYC).", "HSE06 band edges of a bulk crystal in our DFT code (3 atoms): 11 s on 16 vCPUs (AMD EPYC).", "r²SCAN+rVV10 relaxation of a slab in our DFT code, 5 runs (15 to 51 atoms): 21 to 288 s each on 16 vCPUs (AMD EPYC, Intel Xeon).", "r²SCAN+rVV10 single point of a slab in our DFT code, 5 runs (15 to 51 atoms): 22 to 126 s each on 16 vCPUs (AMD EPYC)."]}